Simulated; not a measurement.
{"formula": "Y6CdSi2S14", "space_group": "P3", "property": "effective masses", "method": {"name": "r²SCAN without spin–orbit coupling or phonons, as the bare bands' conductivity masses, averaged over each edge's carriers at 300 K", "program": "The DFT code and BoltzTraP2 26.3.1", "known_error": "In our tests against HSE06 with spin–orbit coupling, r²SCAN's mean masses were 8% off for the electrons of 12 semiconductors and 13% off for the holes of nine, which were mostly too light."}, "notes": ["A carrier's mass is the harmonic mean over directions.", "The distance to the next band is the least at one k-point, among the states within 0.1 eV of the edge.", "The remaining notes are on the crystal's structure and ground state.", "The gap in r²SCAN is typically 20 to 30% too narrow, by our tests."], "structure": {"cell": {"a": 9.933, "c": 5.661}, "sites": [["Y", "3d", 0.1288, 0.3591, 0], ["Y", "3d", 0.3587, 0.23, 0.4947], ["Cd", "1a", 0, 0, 0.7685], ["Si", "1b", "1/3", "2/3", 0.4118], ["Si", "1c", "2/3", "1/3", 0.9045], ["S", "1b", "1/3", "2/3", 0.7819], ["S", "1c", "2/3", "1/3", 0.2754], ["S", "3d", 0.0954, 0.2593, 0.5288], ["S", "3d", 0.1084, 0.5855, 0.2614], ["S", "3d", 0.2585, 0.1653, 0.0225], ["S", "3d", 0.5226, 0.1081, 0.7561]], "relaxed_in": "r²SCAN", "starting_structure": "a guess, made by putting other elements into another crystal's structure, and relaxing or resizing it with learned potentials"}, "values": {"electron_mass_mₑ": 0.92, "electron_masses_by_direction_mₑ": {"in the ab plane": 1.1, "along c": 0.66}, "electron_density_of_states_mass_mₑ": 1.4, "effective_density_of_conduction_states_at_300_K_per_cm3": 4.1e+19, "conduction_bottom_at": "K", "distance_to_the_next_conduction_band_eV": 0.42, "hole_mass_mₑ": 3.0, "hole_masses_by_direction_mₑ": {"in the ab plane": 2.5, "along c": 4.5}, "hole_density_of_states_mass_mₑ": 5.5, "effective_density_of_valence_states_at_300_K_per_cm3": 3.2e+20, "valence_top_at": "M", "distance_to_the_next_valence_band_eV": 0.02}, "ground_state": {"method": "r²SCAN", "program": "dft", "energy_above_hull_meV_per_atom": 10, "magnetic_order": "none"}, "run_times": {"this_property": ["r²SCAN single point with band energies, 5 runs (23 atoms, 24 k-points): from 24 s (bands at 30 k-points) to 85 s (bands at 320 k-points) on 16 vCPUs (Intel Xeon), summing to 4.5 min.", "BoltzTraP2, band interpolation and Boltzmann transport (23 atoms, 6 bands, 433 irreducible k-points): 4 s on 4 vCPUs (AMD EPYC).", "Together these used 73 vCPU-minutes."]}}